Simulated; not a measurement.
{"series": "Adsorption of the hydrides of C, N, O and F on α-cristobalite SiO₂(101) with 4.9 F per nm², beyond DFT", "what_changes": "the element", "about": "These values are gathered from the members' own records, and the series may have further members that aren't given here. A pair of members is compared in the methods that have both. The methods disagree on it if two put it in opposite orders, each by more than any stated margin, and it's otherwise too close to tell if one is within that margin. Signs are counted likewise. A percentage is null where the mean size is within the margin. Agreement between methods doesn't show that they're right.", "quantities": [{"quantity": "adsorption energy, in eV", "methods_and_checks": ["Plane-wave PAW DFT, with one adsorbate in a periodic slab's cell. A learned potential proposed the poses, r²SCAN+rVV10 relaxed the best, and the other functionals took its lowest structure, which they relaxed again on metals and left as it was elsewhere, so another form may be lower in them. Each value is for the lowest structure found in which the adsorbate stays whole, counted from the clean slab and the free adsorbate, and is negative for binding. A member that reacted in every start, or in effect in its lowest structure, is missing. Reactions weren't searched for and no barrier was calculated, so a member with no remark on a lower product may be only metastable too. Members can also differ in their cell, as each one's coverage shows, and unlike surfaces in their slab's thickness and in how fully they're ended. The methods beyond DFT are single points on r²SCAN+rVV10's structures. The RPA takes the whole slab and PBEsol's orbitals, and rSE adds renormalised single excitations. A CCSD(T)-corrected value is RPA+rSE's on the slab, or failing that r²SCAN+rVV10's, plus CCSD(T)'s difference from it on a capped cluster."], "members": [{"member": "NH3", "note": "0.6 per nm²; no bond to the surface; in r²SCAN+rVV10 its class is unchecked against measurements; in CCSD(T) its class is unchecked against measurements", "CCSD(T)-corrected": -0.28, "RPA+rSE": -0.3, "RPA": -0.24, "r²SCAN+rVV10": -0.34, "rev-vdW-DF2": -0.28, "RPBE-D3": -0.28, "HSE06-D3": -0.31, "ωB97M-V": -0.33}, {"member": "H2O", "note": "0.6 per nm²; no bond to the surface; in r²SCAN+rVV10 its class is unchecked against measurements; in CCSD(T) its class is unchecked against measurements", "CCSD(T)-corrected": -0.28, "RPA+rSE": -0.31, "RPA": -0.23, "r²SCAN+rVV10": -0.35, "rev-vdW-DF2": -0.26, "RPBE-D3": -0.24, "HSE06-D3": -0.27, "ωB97M-V": -0.33}, {"member": "HF", "note": "0.6 per nm²; hydrogen-bonded; in r²SCAN+rVV10 its class is unchecked against measurements; in CCSD(T) its class is unchecked against measurements", "CCSD(T)-corrected": -0.18, "RPA+rSE": -0.23, "RPA": -0.13, "r²SCAN+rVV10": -0.27, "rev-vdW-DF2": -0.19, "RPBE-D3": -0.16, "HSE06-D3": -0.17, "ωB97M-V": -0.22}], "agreement": {"margin": 0.05, "all methods": {"on_each_member's_sign": {"agree": 3, "disagree": 0}, "on_each_pair's_order": {"agree": 2, "disagree": 0, "too_close_to_tell": 1}}, "RPA+rSE against CCSD(T)-corrected": {"on_each_member's_sign": {"agree": 3, "disagree": 0}, "on_each_pair's_order": {"agree": 2, "disagree": 0, "too_close_to_tell": 1}, "mean_difference": -0.0333, "mean_absolute_difference_as_percent_of_the_mean_size": 13.5, "mean_absolute_difference_in_changes_between_members_as_percent_of_their_mean_size": 30.0}, "RPA against CCSD(T)-corrected": {"on_each_member's_sign": {"agree": 3, "disagree": 0}, "on_each_pair's_order": {"agree": 2, "disagree": 0, "too_close_to_tell": 1}, "mean_difference": 0.0467, "mean_absolute_difference_as_percent_of_the_mean_size": 18.9, "mean_absolute_difference_in_changes_between_members_as_percent_of_their_mean_size": 10.0}, "r²SCAN+rVV10 against CCSD(T)-corrected": {"on_each_member's_sign": {"agree": 3, "disagree": 0}, "on_each_pair's_order": {"agree": 2, "disagree": 0, "too_close_to_tell": 1}, "mean_difference": -0.0733, "mean_absolute_difference_as_percent_of_the_mean_size": 29.7, "mean_absolute_difference_in_changes_between_members_as_percent_of_their_mean_size": 30.0}, "rev-vdW-DF2 against CCSD(T)-corrected": {"on_each_member's_sign": {"agree": 3, "disagree": 0}, "on_each_pair's_order": {"agree": 2, "disagree": 0, "too_close_to_tell": 1}, "mean_difference": 0.00333, "mean_absolute_difference_as_percent_of_the_mean_size": 4.1, "mean_absolute_difference_in_changes_between_members_as_percent_of_their_mean_size": 30.0}, "RPBE-D3 against CCSD(T)-corrected": {"on_each_member's_sign": {"agree": 3, "disagree": 0}, "on_each_pair's_order": {"agree": 2, "disagree": 0, "too_close_to_tell": 1}, "mean_difference": 0.02, "mean_absolute_difference_as_percent_of_the_mean_size": 8.1, "mean_absolute_difference_in_changes_between_members_as_percent_of_their_mean_size": 40.0}, "HSE06-D3 against CCSD(T)-corrected": {"on_each_member's_sign": {"agree": 3, "disagree": 0}, "on_each_pair's_order": {"agree": 2, "disagree": 0, "too_close_to_tell": 1}, "mean_difference": -0.00333, "mean_absolute_difference_as_percent_of_the_mean_size": 6.8, "mean_absolute_difference_in_changes_between_members_as_percent_of_their_mean_size": 40.0}, "ωB97M-V against CCSD(T)-corrected": {"on_each_member's_sign": {"agree": 3, "disagree": 0}, "on_each_pair's_order": {"agree": 2, "disagree": 0, "too_close_to_tell": 1}, "mean_difference": -0.0467, "mean_absolute_difference_as_percent_of_the_mean_size": 18.9, "mean_absolute_difference_in_changes_between_members_as_percent_of_their_mean_size": 10.0}}}]}